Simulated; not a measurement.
{"property": "local vibrational modes of a defect", "host": "silicon", "formula": "Si", "defect": "Sb on a site of Si paired with an interstitial C", "symbol": "Sb_Si–C_i", "charge": "-1", "space_group_of_the_host": "Fd-3m", "series": ["Local modes of an interstitial C paired with another defect, in silicon", "Local modes of Sb_Si–C_i in silicon, by charge", "Local modes of Sb_Si–C_i(-1) across hosts"], "method": "Every value is calculated by DFT, and not measured, in the plane-wave PAW program VASP 6.6.1, and is in the meta-GGA r²SCAN unless it's under another method's name. The cell has 216 sites, on the lattice of r²SCAN in our DFT code, with one mean-value k-point, a cutoff of 500 eV and the PAW files C_GW_new, Sb_GW and Si. Its charge has a uniform background, and its forces no correction for that. Each run began with a rough one in PBEsol, from neutral atoms, whose mismatch in charge can set off a BRMIX warning there. The form and spin that it starts from were the lowest at this charge in HSE06, in a search of many sites, shapes and spins in our DFT code, on an earlier build, in which this charge is stable for some Fermi levels. That leaves out states whose carrier spreads into the host's bands. Such a search misses a lower form in about 4% of cases. r²SCAN relaxed that start, and moved the light atom (C#1) by ±0.02 Å along three axes. The other force constants began as the perfect supercell's in r²SCAN, with guessed springs for new bonds. Those that a local mode needs were then calculated, by further moves along it, until at least 95% of it lay along calculated moves. That analysis is by our own code. To compare methods, r²SCAN, the screened hybrid HSE06 and the GGAs PBEsol and RPBE were each set to relax the defect in a cell of 64 sites with one k-point, and to move it there along the highest of those modes, up to three (only the highest of a degenerate set), allowing for a small change in their shape. All keep that one lattice. Each method's own would change its values. There is no dispersion term, spin–orbit coupling, temperature or zero-point expansion of the lattice.", "lab_check": "For modes of heavier atoms, r²SCAN passed a check against 45 measured lines in semiconductors, with none in an oxide. It found no mode for one. Its harmonic values of the rest were 2.0% off on average and 9% at worst, and its changes between defects in one host were 8% off, with the right sign in 269 of the 270 that were over 3%. HSE06 was about 2% off, and PBEsol and RPBE 3 to 4% too low. Over both H and heavier atoms, 45 isotope shifts were 4.6% off. Most of the measured lines were read in abstracts, reviews and tables, and no mode in a gap of the host's bands was among them.", "known_error": "In four defects in silicon, a 2×2×2 k-mesh changed the local modes in this cell by at most 1.3%. But it changed the two of H beside Pt by 6% and 25%, and H beside Ag didn't converge on it, so a defect with a deep level and a soft bond can be much further off. Harder PAW files at 950 eV changed 115 defects' modes by 0.5% on average and 7% at most. Moving every atom changed three defects' by at most 0.2%. A mode near a band's edge can count as local in one cell and not in another, and one can be missed if it's weakly localised, above all in a gap, or if it lies mostly on a displaced neighbour. Under 1,000 cm⁻¹ HSE06's values, which come from its forces, are now and then rough. ", "definitions": "A local mode here lies outside the perfect crystal's phonon bands (over 1% above their top, or in a gap and 2.5% clear of them), and has at least 30% of its kinetic energy on the light atoms and their neighbours. The defect's other atoms may have modes of their own, which are given apart, and only where they were calculated and lie over 2% above the bands. The point group is that of the atoms within about 3 Å of the defect, to 0.05 Å. Modes that it makes degenerate are given as one, at their mean, since the cell's shape and its k-points can split them, and can lower the point group too. Wavenumbers are harmonic unless they're called anharmonic, and are for each element's commonest isotope. Whether a mode shows in infrared absorption or Raman scattering isn't calculated. A light atom's force constants and own wavenumbers are with every other atom held, along its three principal axes, and aren't lines of a spectrum. Its quartiles are those of the wavenumbers among which its kinetic energy along that axis is shared once all atoms move. Inside the host's bands these are rough, since they rest mostly on the perfect crystal's force constants, and are no sharp lines. A small v is a vacancy.", "notes": ["In the search this charge was stable over less than 0.15 eV of Fermi levels in HSE06 and not stable in r²SCAN, so it may not occur in equilibrium."], "structure_in_r²SCAN": {"shape": "One C lies between the sites, with 3 Si at 1.77 to 1.79 Å. One Sb lies 0.50 Å from a 4-fold site of Si, with 5 Si at 2.57 to 2.91 Å. Those two atoms are 3.57 Å apart. Of the host's other atoms, these have drawn apart: Si–Si from 2.36 to 3.17 Å.", "point_group": "Cs", "atoms_Å": {"C#1": "0.000 0.000 0.000", "Si#2": "1.115 -1.111 -0.815", "Si#3": "0.399 -0.396 1.702", "Si#4": "-1.221 1.220 -0.492", "Sb#5": "2.404 -2.415 1.077"}, "largest_force_left_eV/Å": 0.006}, "electrons_in_r²SCAN": {"net_spin_μB": 0, "least_gap_within_one_spin_at_the_k_point_eV": 0.42, "energies_of_other_net_spins_above_it_unrelaxed_with_64_sites_and_one_k_point_eV": {"2 μB": 0.46}}, "top_of_the_host's_phonon_bands_in_r²SCAN": "519 cm⁻¹, from the force constants of a perfect cell of 216 sites.", "local_modes": [{"r²SCAN_wavenumber_cm⁻¹": 1021, "degeneracy": 1, "lies": "97% above the host's phonon bands", "shares_of_its_kinetic_energy": {"C#1": 0.83, "Si#4": 0.08, "Si#2": 0.07}, "moves_for_a_longest_of_1": {"C#1": "0.70 -0.70 0.15", "Si#2": "-0.12 0.12 0.09", "Si#3": "-0.02 0.02 -0.09", "Si#4": "-0.14 0.14 -0.05"}, "changes_of_bonds_with_those_moves": {"C#1–Si#2": -1.0, "C#1–Si#3": -0.55, "C#1–Si#4": 1.2}, "direction_of_C#1's_move": "9° from a ⟨110⟩ direction", "isotopes_in_r²SCAN": [{"change": "¹³C in place of ¹²C at C#1", "wavenumber_cm⁻¹": 988, "shift_cm⁻¹": -33.1}], "by_method_with_64_sites_and_one_k_point_cm⁻¹": {"r²SCAN": 1050, "HSE06": 1057, "PBEsol": 1023, "RPBE": 1026}, "methods'_range_as_%_of_their_mean": 3.3}, {"r²SCAN_wavenumber_cm⁻¹": 851, "degeneracy": 1, "lies": "64% above the host's phonon bands", "shares_of_its_kinetic_energy": {"C#1": 0.76, "Si#3": 0.16, "Si#2": 0.07}, "moves_for_a_longest_of_1": {"C#1": "0.11 -0.10 -0.99", "Si#2": "-0.12 0.12 0.10", "Si#3": "0.05 -0.05 0.29"}, "changes_of_bonds_with_those_moves": {"C#1–Si#2": -0.78, "C#1–Si#3": 1.19, "C#1–Si#4": -0.17}, "direction_of_C#1's_move": "8° from a ⟨100⟩ direction", "isotopes_in_r²SCAN": [{"change": "¹³C in place of ¹²C at C#1", "wavenumber_cm⁻¹": 826, "shift_cm⁻¹": -25.4}, {"change": "³⁰Si in place of ²⁸Si at Si#3", "wavenumber_cm⁻¹": 847, "shift_cm⁻¹": -4.5}], "by_method_with_64_sites_and_one_k_point_cm⁻¹": {"r²SCAN": 840, "HSE06": 853, "PBEsol": 817, "RPBE": 813}, "methods'_range_as_%_of_their_mean": 4.9}, {"r²SCAN_wavenumber_cm⁻¹": 528, "degeneracy": 1, "lies": "2% above the host's phonon bands", "motion": "It's mostly a motion of other atoms, with under a tenth of its kinetic energy on C#1.", "shares_of_its_kinetic_energy": {"Si#4": 0.28, "Si#2": 0.23, "Si#3": 0.17}, "moves_for_a_longest_of_1": {"C#1": "0.05 -0.08 0.04", "Si#2": "0.53 -0.49 -0.55", "Si#3": "0.10 0.05 0.77", "Si#4": "-0.71 0.65 -0.27"}, "changes_of_bonds_with_those_moves": {"C#1–Si#2": 0.83, "C#1–Si#3": 0.68, "C#1–Si#4": 1.1}, "by_method_with_64_sites_and_one_k_point_cm⁻¹": {"r²SCAN": 541, "HSE06": 549, "PBEsol": 527, "RPBE": 531}, "methods'_range_as_%_of_their_mean": 4.1}], "light_atoms_in_r²SCAN": [{"atom": "C#1", "neighbours_Å": {"Si#2": 1.772, "Si#3": 1.793, "Si#4": 1.795}, "principal_axes": [{"axis": "-0.70 0.70 -0.16", "force_constant_eV/Å²": 38.5, "own_wavenumber_cm⁻¹": 934, "quartiles_cm⁻¹": [1020, 1020, 1020]}, {"axis": "0.12 -0.11 -0.99", "force_constant_eV/Å²": 25.0, "own_wavenumber_cm⁻¹": 753, "quartiles_cm⁻¹": [850, 850, 850]}, {"axis": "0.71 0.71 0.01", "force_constant_eV/Å²": 2.22, "own_wavenumber_cm⁻¹": 225, "quartiles_cm⁻¹": [150, 240, 240]}]}], "bonds_by_method_with_64_sites_and_one_k_point_Å": {"mean from C#1 to Si#2, Si#3 and Si#4": {"r²SCAN": 1.779, "HSE06": 1.778, "PBEsol": 1.79, "RPBE": 1.792}}, "host_crystal": {"primitive_cell_Å": ["0.0000 2.7221 -2.7221", "-2.7221 -2.7221 0.0000", "0.0000 2.7221 2.7221"], "supercell_matrices": {"216 sites": [[-3, -6, -3], [-3, 0, 3], [-3, 0, -3]], "64 sites": [[-2, -4, -2], [-2, 0, 2], [-2, 0, -2]]}}, "run_times": ["r²SCAN relaxation, force constants and local modes, in VASP, in the main cell (217 atoms): 4,360 s on 32 vCPUs (AMD EPYC).", "r²SCAN relaxation and displacements, in VASP, in the small cell (65 atoms): 395 s on 16 vCPUs (AMD EPYC).", "HSE06 relaxation and displacements, in VASP, in the small cell (65 atoms): 912 s on 16 vCPUs (AMD EPYC).", "PBEsol relaxation and displacements, in VASP, in the small cell (65 atoms): 95 s on 16 vCPUs (AMD EPYC).", "RPBE relaxation and displacements, in VASP, in the small cell (65 atoms): 230 s on 16 vCPUs (AMD EPYC).", "r²SCAN single point at another spin, in VASP, in the small cell (65 atoms): 92 s on 16 vCPUs (AMD EPYC)."]}